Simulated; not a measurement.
{"material": "amorphous Si₆₇Ta₁₇Y₁₀Al₆ oxide", "family": "silicate, aluminate and oxynitride glasses", "design": {"Al": 6, "Mg": 0, "Sr": 0, "La": 0, "Y": 10, "Sc": 0, "Ta": 17, "Ti": 0, "nitrogen": 0}, "nominal_atomic_percent": {"Si": 22.3, "Ta": 5.66, "Y": 3.33, "Al": 2.0, "O": 66.72}, "method": "One small cell of this glass, which a learned potential quenched from the melt. r²SCAN in the DFT code relaxed the atoms without spin, in a cell whose volume the potential had set, and HSE06 was run on the result. A gap lies between a cell's highest filled and lowest empty levels at Γ, so tail and defect states count. The formation energy is from the elements' crystals and O₂ and N₂ molecules, with no correction. The quench is many orders of magnitude faster than any real melt's, and the glass has no hydrogen or pores, so a deposited film may be denser or lighter. This composition may crystallise or unmix when it is really melted.", "check_against_measurements": "None of these values has been checked against measurements.", "atoms_in_the_cell": {"Al": 2, "O": 52, "Si": 18, "Ta": 4, "Y": 2}, "shows_crystalline_order": false, "formation_energy_ev_per_atom": -2.99, "r2scan_gap_ev": 3.633, "hse06_gap_ev": 4.821, "relaxation": {"converged": true, "steps": 7, "energy_change_ev": -0.125, "largest_force_left_ev_per_angstrom": 0.053}, "structure_from_the_learned_potential": {"cubic_cell_side_angstrom": 10.524, "positions_angstrom": {"Al": [[8.048, 5.046, 3.595], [7.53, 7.551, 2.246]], "O": [[1.502, 1.702, 6.479], [8.214, 3.292, 3.103], [6.702, 8.73, 8.867], [8.886, 7.24, 9.027], [6.254, 4.486, 3.592], [2.032, 2.445, 1.055], [0.37, 4.636, 2.217], [7.659, 0.048, 7.287], [3.676, 4.277, 3.089], [1.954, 1.671, 9.032], [8.646, 8.906, 2.529], [2.23, 7.685, 9.571], [4.129, 1.447, 0.033], [9.114, 4.923, 4.985], [5.718, 2.629, 1.875], [6.067, 8.803, 2.158], [5.142, 0.843, 6.835], [0.944, 10.249, 3.236], [7.243, 1.029, 3.112], [2.494, 5.323, 0.76], [0.712, 7.097, 1.146], [3.736, 2.9, 5.693], [8.824, 6.061, 2.22], [2.956, 0.593, 4.702], [7.598, 4.859, 8.784], [6.561, 0.588, 0.38], [8.704, 9.408, 0.017], [3.603, 9.521, 2.899], [9.889, 5.334, 7.592], [10.141, 0.774, 7.982], [7.267, 7.252, 0.527], [5.855, 3.373, 7.223], [9.175, 1.47, 5.606], [4.648, 7.038, 3.335], [1.734, 9.816, 7.892], [4.234, 9.085, 8.141], [9.82, 5.21, 10.336], [2.897, 5.891, 5.066], [7.298, 6.854, 3.917], [9.43, 0.833, 1.701], [2.18, 8.473, 4.759], [3.573, 7.676, 1.167], [2.487, 7.411, 7.11], [0.406, 6.729, 5.61], [6.233, 8.566, 5.891], [8.201, 2.478, 7.973], [5.735, 6.018, 5.795], [6.2, 2.923, 9.785], [8.308, 6.99, 6.289], [6.039, 2.299, 4.761], [1.877, 10.396, 0.393], [1.56, 2.772, 3.965]], "Si": [[2.7, 8.545, 8.232], [2.517, 1.269, 10.507], [5.226, 2.322, 6.139], [2.425, 2.046, 5.188], [8.809, 1.204, 7.14], [10.145, 5.774, 1.301], [4.513, 8.336, 2.33], [7.849, 8.168, 9.871], [5.631, 1.925, 0.402], [6.961, 3.397, 8.43], [2.358, 9.84, 3.9], [1.972, 7.122, 5.627], [9.585, 5.961, 6.108], [2.313, 6.933, 0.486], [6.911, 7.131, 5.497], [1.219, 0.841, 7.84], [9.028, 5.63, 8.944], [6.644, 2.675, 3.27]], "Ta": [[4.628, 5.485, 4.293], [7.768, 10.431, 1.706], [5.971, 9.686, 7.386], [2.132, 3.939, 2.112]], "Y": [[0.156, 9.554, 1.296], [9.87, 1.884, 3.681]]}}, "structure_relaxed_by_dft": {"cubic_cell_side_angstrom": 10.524, "positions_angstrom": {"Al": [[8.043, 5.045, 3.611], [7.561, 7.555, 2.256]], "O": [[1.498, 1.682, 6.465], [8.214, 3.294, 3.109], [6.697, 8.73, 8.886], [8.873, 7.254, 9.017], [6.24, 4.503, 3.584], [2.059, 2.446, 1.039], [0.381, 4.627, 2.215], [7.666, 0.038, 7.297], [3.68, 4.259, 3.087], [1.982, 1.677, 9.017], [8.652, 8.914, 2.531], [2.238, 7.662, 9.567], [4.153, 1.439, 0.014], [9.089, 4.909, 5.008], [5.709, 2.644, 1.869], [6.053, 8.784, 2.157], [5.16, 0.839, 6.837], [0.944, 10.272, 3.221], [7.234, 1.053, 3.093], [2.501, 5.303, 0.781], [0.721, 7.084, 1.137], [3.738, 2.881, 5.7], [8.842, 6.061, 2.239], [2.955, 0.575, 4.707], [7.592, 4.865, 8.776], [6.568, 0.6, 0.404], [8.706, 9.437, 0.009], [3.589, 9.517, 2.88], [9.883, 5.346, 7.598], [10.151, 0.779, 8.012], [7.306, 7.263, 0.541], [5.871, 3.376, 7.212], [9.179, 1.455, 5.635], [4.633, 7.033, 3.335], [1.741, 9.817, 7.904], [4.226, 9.055, 8.102], [9.793, 5.227, 10.342], [2.882, 5.918, 5.055], [7.3, 6.868, 3.922], [9.43, 0.82, 1.703], [2.151, 8.475, 4.74], [3.573, 7.664, 1.159], [2.44, 7.406, 7.105], [0.375, 6.727, 5.587], [6.234, 8.585, 5.894], [8.207, 2.475, 7.982], [5.723, 6.05, 5.766], [6.211, 2.915, 9.777], [8.291, 6.993, 6.311], [6.041, 2.319, 4.756], [1.908, 10.405, 0.39], [1.575, 2.759, 3.949]], "Si": [[2.698, 8.536, 8.221], [2.548, 1.266, 10.483], [5.239, 2.313, 6.147], [2.433, 2.027, 5.187], [8.81, 1.192, 7.174], [10.144, 5.763, 1.305], [4.507, 8.337, 2.314], [7.866, 8.194, 9.886], [5.647, 1.931, 0.403], [6.966, 3.398, 8.428], [2.349, 9.843, 3.886], [1.936, 7.134, 5.616], [9.567, 5.962, 6.115], [2.323, 6.908, 0.472], [6.909, 7.15, 5.499], [1.227, 0.841, 7.841], [9.01, 5.648, 8.942], [6.631, 2.712, 3.262]], "Ta": [[4.601, 5.495, 4.3], [7.767, 10.443, 1.731], [5.977, 9.676, 7.416], [2.141, 3.912, 2.13]], "Y": [[0.163, 9.555, 1.269], [9.842, 1.835, 3.713]]}}, "run_times": ["a learned potential's quench at 7 K/ps in LAMMPS, 4 melts to a run, 4 runs (399 to 400 atoms): 3,633 to 3,840 s each on 4 vCPUs (AMD EPYC).", "a learned potential's quench of 6 small cells in LAMMPS (78 atoms): 225 s on 4 vCPUs (AMD EPYC).", "r²SCAN relaxation, 6 runs (78 to 81 atoms): 35 to 123 s each on 16 vCPUs (Intel Xeon).", "r²SCAN single point, 6 runs (78 to 81 atoms): 11 to 20 s each on 16 vCPUs (AMD EPYC, Intel Xeon).", "HSE06 single point, 6 runs (78 to 81 atoms): 27 to 43 s each on 16 vCPUs (Intel Xeon)."]}